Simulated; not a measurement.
{"property": "local vibrational modes of a defect", "host": "hafnon, HfSiO₄", "formula": "HfSiO4", "defect": "Si on a site of Hf paired with a vacancy of O", "symbol": "Si_Hf–v_O", "charge": "-2", "space_group_of_the_host": "I4_1/amd", "series": ["Local modes of Si on a site of Hf paired with another defect, in hafnon, HfSiO₄", "Local modes of Si_Hf–v_O in hafnon, HfSiO₄, by charge", "Local modes of Si_Hf–v_O(-2) across hosts"], "method": "Every value is calculated by DFT, and not measured, in the plane-wave PAW program VASP 6.6.1, and is in the meta-GGA r²SCAN unless it's under another method's name. The cell has 96 sites, on the lattice of r²SCAN in our DFT code, with one mean-value k-point, a cutoff of 500 eV and the PAW files Hf_sv_GW, O_GW_new and Si. Its charge has a uniform background, and its forces no correction for that. Each run began with a rough one in PBEsol, from neutral atoms, whose mismatch in charge can set off a BRMIX warning there. The form and spin that it starts from were the lowest at this charge in HSE06, in a search of many sites, shapes and spins in our DFT code, on an earlier build, in which this charge is stable for some Fermi levels. That leaves out states whose carrier spreads into the host's bands. Such a search misses a lower form in about 4% of cases. r²SCAN relaxed that start, and moved the light atom (Si#1) by ±0.02 Å along three axes. The other force constants began as the perfect supercell's in r²SCAN, with guessed springs for new bonds. Those that a local mode needs were then calculated, by further moves along it, until at least 95% of it lay along calculated moves. That analysis is by our own code. To compare methods, the screened hybrid HSE06 and the GGAs PBEsol and RPBE were each set to relax the defect in that cell, and to move one light atom there along its stiffest axis. All keep that one lattice. Each method's own would change its values. There is no dispersion term, spin–orbit coupling, temperature or zero-point expansion of the lattice.", "lab_check": "For modes of heavier atoms, r²SCAN passed a check against 45 measured lines in semiconductors, with none in an oxide. It found no mode for one. Its harmonic values of the rest were 2.0% off on average and 9% at worst, and its changes between defects in one host were 8% off, with the right sign in 269 of the 270 that were over 3%. HSE06 was about 2% off, and PBEsol and RPBE 3 to 4% too low. Over both H and heavier atoms, 45 isotope shifts were 4.6% off. Most of the measured lines were read in abstracts, reviews and tables, and no mode in a gap of the host's bands was among them.", "known_error": "In 95 defects in oxides, nitrides and other crystals with wide gaps, a cell of about twice this size changed local modes by 0.5% on average and 2.6% at most, but for one that relaxed otherwise. A 2×2×2 k-mesh changed those of about 120 defects by 0.2% on average and 3% at most. Harder PAW files at 950 eV changed 115 defects' modes by 0.5% on average and 7% at most. Moving every atom changed three defects' by at most 0.2%. A mode near a band's edge can count as local in one cell and not in another, and one can be missed if it's weakly localised, above all in a gap, or if it lies mostly on a displaced neighbour. Under 1,000 cm⁻¹ HSE06's values, which come from its forces, are now and then rough. ", "definitions": "A local mode here lies outside the perfect crystal's phonon bands (over 1% above their top, or in a gap and 2.5% clear of them), and has at least 30% of its kinetic energy on the light atoms and their neighbours. The defect's other atoms may have modes of their own, which are given apart, and only where they were calculated and lie over 2% above the bands. The point group is that of the atoms within about 3 Å of the defect, to 0.05 Å. Modes that it makes degenerate are given as one, at their mean, since the cell's shape and its k-points can split them, and can lower the point group too. Wavenumbers are harmonic unless they're called anharmonic, and are for each element's commonest isotope. Whether a mode shows in infrared absorption or Raman scattering isn't calculated. A light atom's force constants and own wavenumbers are with every other atom held, along its three principal axes, and aren't lines of a spectrum. Its quartiles are those of the wavenumbers among which its kinetic energy along that axis is shared once all atoms move. Inside the host's bands these are rough, since they rest mostly on the perfect crystal's force constants, and are no sharp lines. A small v is a vacancy.", "structure_in_r²SCAN": {"shape": "One Si lies 0.38 Å from an 8-fold site of Hf, with 3 O at 1.88 to 2.00 Å. A 3-fold site of O is empty, 2.42 Å from the Si.", "point_group": "C1", "atoms_Å": {"Si#1": "0.000 0.000 0.000", "O#2": "-1.855 -0.082 0.266", "O#3": "0.122 1.813 -0.492", "O#4": "0.172 0.895 1.777"}, "largest_force_left_eV/Å": 0.008}, "electrons_in_r²SCAN": {"net_spin_μB": 0, "least_gap_within_one_spin_at_the_k_point_eV": 2.37, "energies_of_other_net_spins_above_it_unrelaxed_eV": {"2 μB": 2.59}}, "top_of_the_host's_phonon_bands_in_r²SCAN": "1117 cm⁻¹, from the force constants of a perfect cell of 180 sites. Those lack the long-range field of the longest longitudinal optical waves, which may lie higher, or in a gap. Without that field a gap among the optical bands can also close, and a mode in it then isn't listed.", "local_modes": "In r²SCAN none was found about Si#1, whose motion is shared among the host's own modes, or only weakly localised.", "light_atoms_in_r²SCAN": [{"atom": "Si#1", "neighbours_Å": {"O#2": 1.876, "O#3": 1.883, "O#4": 1.997}, "principal_axes": [{"axis": "0.59 -0.71 -0.39", "force_constant_eV/Å²": 11.4, "own_wavenumber_cm⁻¹": 334, "quartiles_cm⁻¹": [210, 290, 380]}, {"axis": "-0.29 -0.64 0.72", "force_constant_eV/Å²": 9.5, "own_wavenumber_cm⁻¹": 304, "quartiles_cm⁻¹": [220, 260, 320]}, {"axis": "0.76 0.31 0.58", "force_constant_eV/Å²": 8.31, "own_wavenumber_cm⁻¹": 284, "quartiles_cm⁻¹": [210, 250, 280]}]}], "own_wavenumber_of_Si#1_along_its_stiffest_axis": {"by_method_cm⁻¹": {"r²SCAN": 334, "HSE06": 333, "PBEsol": 284, "RPBE": 281}, "methods'_range_as_%_of_their_mean": 17.0}, "bonds_by_method_Å": {"mean from Si#1 to O#2 and O#3": {"r²SCAN": 1.879, "HSE06": 1.891, "PBEsol": 1.951, "RPBE": 1.953}}, "host_crystal": {"primitive_cell_Å": ["3.2906 3.2906 2.9854", "-3.2906 -3.2906 2.9854", "3.2906 -3.2906 -2.9854"], "supercell_matrices": {"96 sites": [[-2, 0, 0], [0, 0, -2], [-2, -2, -2]]}}, "run_times": ["r²SCAN relaxation, force constants and local modes, in VASP, in the small cell (95 atoms): 1,896 s on 16 vCPUs (Intel Xeon).", "HSE06 relaxation and displacements, in VASP, in the small cell (95 atoms): 2,078 s on 32 vCPUs (AMD EPYC).", "PBEsol relaxation and displacements, in VASP, in the small cell (95 atoms): 666 s on 16 vCPUs (Intel Xeon).", "RPBE relaxation and displacements, in VASP, in the small cell (95 atoms): 674 s on 16 vCPUs (AMD EPYC).", "r²SCAN single point at another spin, in VASP, in the small cell (95 atoms): 347 s on 16 vCPUs (Intel Xeon)."]}